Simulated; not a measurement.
{"material": "Pmmn CuTe(001) on I-42d CuInTe₂(001)", "family": "metals on semiconductors and insulators", "design": {"substrate": "CuInTe2", "film": "CuTe", "fit": 1}, "method": "One abrupt interface between two stoichiometric slabs in vacuum, at 0 K, with the film strained to the substrate. Indices are on the axes of each space group's standard setting. Each crystal was relaxed beforehand in r²SCAN+rVV10 in VASP. The learned potential PET-MAD ranked its faces and endings, and with D3 chose the arrangement, and but for magnetic metals and some other magnets set the film's thinning and inner displacements and each slab's far face, which DFT holds as they are. r²SCAN+rVV10 in our DFT code (PAW, 480 eV, dipole correction) relaxed up to 6 Å on each side of the interface, and the same atoms of each slab alone, for up to three pairs of endings. The values are those of the pair with the highest work of separation less the cost of its two cuts, which is the potential's less what the bare slabs gain in DFT. Band edges are those of the unstrained bulk crystals in HSE06, plus any spin–orbit shift from r²SCAN in VASP, lined up by the atoms' potentials in each slab's middle, and followed to the interface along any field there.", "check_against_measurements": {"summary": "The barriers were compared with published measurements on 249 pairs, whatever face was measured and with a pair's two barriers related by its measured gap, and were 0.45 eV off for electrons and 0.53 for holes (root mean square), with the largest misses on wide gaps. Their differences between two substrates under one metal beat predicting none, though for electrons only narrowly without the gaps of over 5 eV, but those between two metals on one substrate didn't: they were 0.44 eV off against 0.38, though 70% of those measured at 0.2 eV or more had the right sign. The works were compared with those of 62 pairs, mostly from liquid drops on ceramics or glass and then raised by 28% (the median by which the solid metals' calculated surface energies exceed their liquids' measured surface tensions), and were 0.76 J/m² too high on average, most of all on nitrides, SiC and diamond, and their differences were worse than predicting none (1.04 against 0.54 J/m²). The dipole is unchecked. Where two metals' barriers were calculated to differ by 0.65 eV or more, the measured difference was typically a third of that, so a ranking of metals is the calculation's, and may not hold in real contacts. The 25 electron barriers that were calculated at 0.6 eV or less, with 1.5 eV or more for holes, were 0.5 eV too low on average. About a fifth of the library was added after this comparison: most of its magnets, ordered alloys and semimetals, every crystal of over 24 atoms, and those with Pr, Nd or a noble gas. Eleven electron barriers with those metals, seven of them Cr's, were then 0.77 eV off, or 0.43 without Cr on BN, which was 2.2 eV too low. Three more were stopped unfinished.", "properties": {"electron barrier": {"bar": "missed, with an error in a change of substrate of 0.63 eV, against a bar of 0.40 and 1.31 for predicting no change", "least_change_taken_as_resolved": "0.65 eV"}, "hole barrier": {"bar": "missed, with an error in a change of substrate of 0.80 eV, against a bar of 0.40 and 1.71 for predicting no change", "least_change_taken_as_resolved": "0.8 eV"}}, "failed": {"a barrier's change between two metals on one substrate": "an error of 0.44 eV, against a bar of 0.40 and 0.38 for predicting no change", "work of separation": "an error in a change of 1.04 J/m², against a bar of 0.45 and 0.54 for predicting no change"}}, "warnings": ["Nothing tests how far the two crystals would react in time, or whether this interface could be grown. Other faces, endings or oxygen contents can give very different values."], "caution": "Some of these results are doubtful; see the notes after them.", "substrate": {"formula": "CuInTe2", "space_group": "I-42d", "lattice_lengths_A": [6.209, 6.209, 12.407], "face": "(001)", "cells_in_the_ending": 1, "outer_planes_before_relaxing": "Te, CuIn at 1.6 Å (the cut goes through a plane of Te₂, and leaves it partly filled, with Te)", "on_the_relaxed_bare_face": "each element's outermost atom lies at a depth of 0.0 Å for Te, 2.0 Å for Cu and 2.1 Å for In", "hse06_gap_eV": 0.83, "r2scan_rvv10_gap_without_spin_orbit_coupling_eV": 0.46, "spin_orbit_coupling_included": true, "bare_ionisation_energy_eV": 5.65, "bare_electron_affinity_eV": 4.82}, "film": {"formula": "CuTe", "space_group": "Pmmn", "lattice_lengths_A": [3.195, 3.984, 7.101], "face": "(001)", "cells_in_the_ending": 1, "outer_planes_before_relaxing": "Te, Cu at 1.7 Å, Cu at 2.2 Å", "on_the_relaxed_bare_face": "each element's outermost atom lies at a depth of 0.0 Å for Te and 1.6 Å for Cu", "note": "The lattice lengths are the unstrained crystal's, and the bare levels the strained film's.", "bare_work_function_eV": 4.66}, "fit": "6 cells of CuTe(001) on 2 of CuInTe₂(001), with [100] along [100], in 77.1 Å² and 112 atoms; the film is strained by +3.9% and −2.8% in the plane and −0.9% along its normal", "values": {"electron_barrier_eV": 0.05, "hole_barrier_eV": 0.78, "work_of_separation_J_per_m2": 0.16, "shortest_distance_across_A": 3.62, "interface_dipole_eV": -0.21}, "standard_errors": {"electron_barrier_eV": 0.2, "hole_barrier_eV": 0.2, "interface_dipole_eV": 0.2}, "definitions": {"electron_barrier_eV": "The substrate's conduction edge less the Fermi level.", "hole_barrier_eV": "The Fermi level less the substrate's valence edge.", "work_of_separation_J_per_m2": "The energy to part the interface into two relaxed slabs, with the film still strained.", "shortest_distance_across_A": "The shortest distance between an atom of the substrate and one of the film.", "interface_dipole_eV": "How far joining raises the film's levels against the substrate's, from where a common vacuum level puts them.", "standard_errors": "Rough allowances for tied endings, a field in a slab, charge in r²SCAN's bands or a semimetal's gap on the k-mesh. They aren't statistical, and leave out the method's own error."}, "search": ["the learned potential PET-MAD, with D3's dispersion, relaxed 32 placings, and has a work of separation of 0.16 J/m² for this one", "CuInTe₂ ends, before relaxing and in one cell of its face, in Te, CuIn at 1.6 Å (the cut goes through a plane of Te₂, and leaves it partly filled, with Te)", "CuTe ends, before relaxing and in one cell of its face, in Te, Cu at 1.7 Å, Cu at 2.2 Å"], "other_endings": [], "bonding": "shortest distance across 3.62 Å (Te–Te, the film's atom first); contacts within 1.17 times their covalent radii and 0.7 Å of both atoms' shortest: none", "structure": {"cell_A": [[6.209, 0.0, 0.0], [0.0, 12.418, 0.0], [0.0, 0.0, 53.76]], "symbols": "Te Cu In Te Te Cu In Te Te Cu In Te Te Cu In Te Te Cu In Te Te Cu In Te Te Cu In Te Te Cu In Te Te Cu In Te Te Cu In Te Te Cu In Te Te Cu In Te Te Cu In Te Te Cu In Te Te Cu In Te Te Cu In Te Te Cu Cu Te Te Cu Cu Te Te Cu Cu Te Te Cu Cu Te Te Cu Cu Te Te Cu Cu Te Te Cu Cu Te Te Cu Cu Te Te Cu Cu Te Te Cu Cu Te Te Cu Cu Te Te Cu Cu Te", "substrate_atoms": 64, "positions_from_the_learned_potential_A": [[1.67, 4.45, 7.16], [0.49, 3.67, 9.19], [2.63, 5.71, 9.28], [4.74, 4.44, 10.64], [1.56, 1.75, 10.59], [3.12, 3.09, 12.16], [0.0, 6.25, 12.21], [4.44, 1.55, 13.74], [1.76, 4.66, 13.74], [3.1, 6.21, 15.29], [6.21, 3.1, 15.29], [1.55, 1.34, 16.84], [4.66, 4.87, 16.84], [6.21, 6.21, 18.39], [3.1, 3.1, 18.39], [1.34, 4.66, 19.94], [4.87, 1.55, 19.94], [6.21, 3.1, 21.49], [3.1, 6.21, 21.49], [4.66, 4.44, 23.04], [1.55, 1.76, 23.04], [3.1, 3.1, 24.59], [6.21, 6.21, 24.59], [4.44, 1.55, 26.15], [1.76, 4.66, 26.15], [3.08, 6.21, 27.72], [0.0, 3.14, 27.67], [1.45, 1.3, 29.23], [4.63, 4.85, 29.25], [5.68, 0.53, 30.69], [3.56, 2.59, 30.54], [4.73, 1.6, 32.7], [1.67, 10.66, 7.16], [0.49, 9.88, 9.19], [2.63, 11.92, 9.28], [4.74, 10.65, 10.64], [1.56, 7.95, 10.59], [3.12, 9.3, 12.16], [0.0, 0.04, 12.21], [4.44, 7.76, 13.74], [1.76, 10.87, 13.74], [3.1, 12.42, 15.29], [6.21, 9.31, 15.29], [1.55, 7.55, 16.84], [4.66, 11.08, 16.84], [6.21, 12.42, 18.39], [3.1, 9.31, 18.39], [1.34, 10.87, 19.94], [4.87, 7.76, 19.94], [6.21, 9.31, 21.49], [3.1, 12.42, 21.49], [4.66, 10.65, 23.04], [1.55, 7.97, 23.04], [3.1, 9.31, 24.59], [6.21, 12.42, 24.59], [4.44, 7.76, 26.15], [1.76, 10.87, 26.15], [3.11, 12.39, 27.73], [6.2, 9.36, 27.68], [1.45, 7.53, 29.26], [4.62, 11.02, 29.33], [5.71, 6.71, 30.7], [3.59, 8.73, 30.63], [4.56, 7.46, 32.76], [1.35, 7.13, 46.6], [1.35, 5.06, 45.01], [6.02, 7.14, 44.38], [6.0, 5.07, 42.8], [1.34, 7.11, 39.74], [1.35, 5.06, 38.13], [5.99, 7.12, 37.52], [5.99, 5.06, 35.91], [1.35, 2.99, 46.6], [1.35, 0.92, 45.01], [6.02, 3.0, 44.38], [6.0, 0.93, 42.8], [1.33, 3.01, 39.76], [1.41, 0.91, 38.21], [5.98, 3.0, 37.55], [6.0, 0.89, 36.02], [1.35, 11.27, 46.6], [1.35, 9.2, 45.01], [6.02, 11.28, 44.38], [6.0, 9.21, 42.8], [1.33, 11.25, 39.8], [1.34, 9.19, 38.18], [6.0, 11.25, 37.6], [6.0, 9.22, 35.96], [4.45, 7.13, 46.6], [4.46, 5.06, 45.01], [2.91, 7.14, 44.38], [2.9, 5.07, 42.8], [4.44, 7.12, 39.74], [4.44, 5.06, 38.14], [2.9, 7.12, 37.52], [2.89, 5.05, 35.91], [4.45, 2.99, 46.6], [4.46, 0.92, 45.01], [2.91, 3.0, 44.38], [2.9, 0.93, 42.8], [4.45, 3.01, 39.75], [4.38, 0.92, 38.2], [2.88, 3.0, 37.53], [2.88, 0.89, 35.97], [4.45, 11.27, 46.6], [4.46, 9.2, 45.01], [2.91, 11.28, 44.38], [2.9, 9.21, 42.8], [4.44, 11.26, 39.79], [4.44, 9.2, 38.18], [2.88, 11.24, 37.58], [2.89, 9.21, 35.95]], "relaxed_positions_A": [[1.67, 4.45, 7.16], [0.49, 3.67, 9.19], [2.63, 5.71, 9.28], [4.74, 4.44, 10.64], [1.56, 1.75, 10.59], [3.12, 3.09, 12.16], [0.0, 6.25, 12.21], [4.44, 1.55, 13.74], [1.76, 4.66, 13.74], [3.1, 6.21, 15.29], [6.21, 3.1, 15.29], [1.55, 1.34, 16.84], [4.66, 4.87, 16.84], [6.21, 6.21, 18.39], [3.1, 3.1, 18.39], [1.34, 4.66, 19.94], [4.87, 1.55, 19.94], [6.21, 3.1, 21.49], [3.1, 6.21, 21.49], [4.66, 4.44, 23.04], [1.55, 1.76, 23.04], [3.1, 3.1, 24.59], [6.21, 6.21, 24.59], [4.44, 1.55, 26.15], [1.76, 4.66, 26.15], [3.06, 6.22, 27.7], [-0.01, 3.15, 27.68], [1.48, 1.32, 29.22], [4.62, 4.86, 29.24], [5.71, 0.53, 30.63], [3.55, 2.64, 30.61], [4.83, 1.61, 32.69], [1.67, 10.66, 7.16], [0.49, 9.88, 9.19], [2.63, 11.92, 9.28], [4.74, 10.65, 10.64], [1.56, 7.95, 10.59], [3.12, 9.3, 12.16], [0.0, 0.04, 12.21], [4.44, 7.76, 13.74], [1.76, 10.87, 13.74], [3.1, 12.42, 15.29], [6.21, 9.31, 15.29], [1.55, 7.55, 16.84], [4.66, 11.08, 16.84], [6.21, 12.42, 18.39], [3.1, 9.31, 18.39], [1.34, 10.87, 19.94], [4.87, 7.76, 19.94], [6.21, 9.31, 21.49], [3.1, 12.42, 21.49], [4.66, 10.65, 23.04], [1.55, 7.97, 23.04], [3.1, 9.31, 24.59], [6.21, 12.42, 24.59], [4.44, 7.76, 26.15], [1.76, 10.87, 26.15], [3.09, 12.4, 27.71], [6.19, 9.36, 27.69], [1.48, 7.56, 29.25], [4.61, 11.04, 29.32], [5.74, 6.71, 30.65], [3.59, 8.78, 30.69], [4.57, 7.39, 32.73], [1.34, 7.12, 46.75], [1.34, 5.05, 45.15], [6.01, 7.13, 44.53], [5.99, 5.06, 42.94], [1.33, 7.11, 39.72], [1.35, 5.06, 38.12], [5.98, 7.12, 37.52], [5.99, 5.05, 35.92], [1.34, 2.98, 46.75], [1.34, 0.91, 45.15], [6.01, 2.99, 44.53], [5.99, 0.92, 42.94], [1.32, 3.01, 39.74], [1.4, 0.91, 38.21], [5.97, 2.99, 37.55], [6.0, 0.89, 36.04], [1.34, 11.26, 46.75], [1.34, 9.19, 45.15], [6.01, 11.27, 44.53], [5.99, 9.2, 42.94], [1.33, 11.25, 39.78], [1.34, 9.19, 38.17], [5.98, 11.25, 37.61], [6.0, 9.22, 35.97], [4.44, 7.12, 46.75], [4.45, 5.05, 45.15], [2.9, 7.13, 44.53], [2.89, 5.06, 42.94], [4.44, 7.11, 39.73], [4.42, 5.06, 38.13], [2.9, 7.12, 37.51], [2.88, 5.04, 35.92], [4.44, 2.98, 46.75], [4.45, 0.91, 45.15], [2.9, 2.99, 44.53], [2.89, 0.92, 42.94], [4.44, 3.01, 39.75], [4.37, 0.91, 38.21], [2.89, 2.99, 37.54], [2.87, 0.9, 35.97], [4.44, 11.26, 46.75], [4.45, 9.19, 45.15], [2.9, 11.27, 44.53], [2.89, 9.2, 42.94], [4.44, 11.25, 39.79], [4.43, 9.19, 38.18], [2.9, 11.25, 37.58], [2.88, 9.22, 35.96]], "largest_force_eV_per_A": 0.015}, "notes_on_the_results": {"known_limit": "Against measurements of liquid metals on crystals with a gap, this method's works of separation did worse than predicting no change. They are those of ideal, clean faces, and can be many times the measured ones, above all on diamond, SiC and nitrides. Our DFT code often warns that a k-mesh, which is shifted off Γ, lacks the crystal's symmetry. For 107 bulk crystals with that warning, the HSE06 gaps were within 0.1 eV of VASP's. Its effect on the slabs is untested. ", "warnings": ["CuInTe₂'s bare levels, and so the dipole, are those of its partly filled plane, and may be far from a real surface's. So may the line-up, where the crystals hardly bond.", "The Fermi level has reached r²SCAN's own conduction band, whose carriers hold it back, so the barriers are less sure. The edges are read just behind the relaxed atoms."]}, "run_times": ["structure search with the learned potential PET-MAD and D3 (112 atoms): 149 s on 16 vCPUs (Intel Xeon).", "r²SCAN+rVV10 potentials and edges of a bulk crystal in our DFT code (8 atoms): 7 s on 16 vCPUs (AMD EPYC).", "HSE06 band edges of a bulk crystal in our DFT code (8 atoms): 14 s on 16 vCPUs (AMD EPYC).", "r²SCAN+rVV10 relaxation of a slab in our DFT code, 3 runs (48 to 112 atoms): 43 to 633 s each on 16 vCPUs (AMD EPYC).", "r²SCAN+rVV10 single point of a slab in our DFT code (112 atoms): 256 s on 60 vCPUs (AMD EPYC).", "r²SCAN+rVV10 single point of a slab in our DFT code, 2 runs (48 to 64 atoms): 79 to 248 s each on 16 vCPUs (AMD EPYC, Intel Xeon)."]}